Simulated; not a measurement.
{"title": "The binding of Ti–O pairs in NiAl", "host": {"structure": "CsCl type", "space_group": "Pm-3m (221)", "sites_in_the_supercell": 108, "its_shortest_side_Å": 12.1}, "method": "Plane-wave PAW DFT in VASP 6.6.1, at 0 K and with no zero-point energy, in one periodic supercell of the ideal crystal. The learned potential PET-MAD proposed starts, and r²SCAN relaxed them. PBEsol and RPBE are single points on those structures, scaled to each one's own volume, and might themselves prefer others. All three share r²SCAN's corrections for a denser k-mesh and for elastic images. Relaxations were at a fixed lattice, at 420 eV on a 2×2×2 Γ-centred mesh. The pairs' began shaken, and any symmetry that they nearly ended with was then made exact. The guests' values are from final single points at 500 eV, on a 4×4×4 Γ-centred mesh, with Gaussian smearing of 0.2 eV extrapolated to none. The denser mesh is 6×6×6 Γ-centred, with r²SCAN's density held, so VASP warns of its stress and forces, which aren't used. The potential relaxed 18 placings of the pair, and r²SCAN 3 of those: the nearest few, and the potential's lowest. So a lower form, or a bound one further apart, can have been missed. Sites are compared without the correction for images, with each of the host's elements equally far under its pure form, and another composition can favour another site. Alone, Ti was first relaxed without spin, and then given a starting moment in the final point. No lone moment over 0.15 μB lasted, and the pairs ran without spin. A run with spin began with a few cycles of PBEsol+U, which aren't meant to converge, so that its moments started full. No value has a U.", "definitions": "A binding energy is the total energy of the two lone guests' cells, less that of the pair's cell and the perfect one, so it's positive where they attract. It's corrected for each cell's elastic energy with its periodic images, by point dipoles in an anisotropic continuum, from r²SCAN's stresses and stiffness in all three methods. Each guest is on the site that r²SCAN found lowest for it alone, of those listed as tried, and may shift in a pair. Only the lowest place of each sort is given, and another, such as a second kind of void, can lie within 0.03 eV. The host lacks only the atoms that the guests replace. No further vacancy, antisite or third guest takes part, and nothing precipitates, though any of those may lie far lower. Spins are collinear, with no spin–orbit coupling. A relaxation volume is that by which the free crystal would swell, and a moment is that in the atom's own sphere. A guest's neighbours are the host's atoms up to 0.35 Å beyond its nearest. A lone guest's offset of under 0.1 Å from its site may only be left from a shaken start.", "lab_check": "Pairs in compounds haven't been checked against measurements.", "known_errors": "The cell's size is probably the largest error. Going from 108 to 256 atoms moved r²SCAN's binding energy of the closest pair by 0.004 eV (2%) for Al–Al in Cu and 0.005 (10%) for Cu–Cu in Al, but by 0.08 (48%) for Ti–O in Al, whose greatest fell by 0.06 (60%). So one of under about 0.1 eV may be the cell's, even where the methods agree. Relaxing at the coarser settings can leave 0.02 eV, which is 20% of a weak binding of 0.1 eV. In five cases, denser meshes moved r²SCAN's by up to 0.024 eV (at most 14% of a case's largest), and the other two methods', with the shared correction, by up to 0.04 (at most 42%). In two, a higher cutoff with harder datasets moved them by up to 0.008 eV (5%). Those tests moved a lone guest's relaxation volume by up to 1.3 Å³ (20%). A harder search with the same potential, from another seed, found no lower pair in 6 of 6 cases. All these tests were in Al or Cu, but for one of the self-consistent mesh in Mo. Halving the smearing moves a binding energy by 0.005 eV on average (5% of a weak one), and by up to 0.025. No second code has repeated these values.", "host's_volume_per_atom_Å³": {"r²SCAN": 11.72, "PBEsol": 11.73, "RPBE": 12.4}, "lone_guests_in_r²SCAN": {"Ti": {"site": "in place of Al", "other_sites_tried_eV_above_it": {"in place of Ni": 1.49}, "neighbours_Å": "4 Ni at 2.48, 4 Ni at 2.49", "off_its_site_Å": 0.0, "Bader_charge": 1.38, "moment_μB": 0.0, "relaxation_volume_Å³": 3.5, "principal_elastic_dipoles_eV": [3.9, 3.9, 3.9]}, "O": {"site": "off-centre in a vacancy of Ni", "other_sites_tried_eV_above_it": {"off-centre in a vacancy of Al": 2.43, "between the sites": 1.11}, "neighbours_Å": "4 Al at 1.98, 1 Ni at 1.98", "off_its_site_Å": 1.17, "Bader_charge": -1.71, "relaxation_volume_Å³": 0.8, "principal_elastic_dipoles_eV": [0.3, 0.3, 2.2]}}, "pairs": [{"distance_Å": 1.97, "binding_energy_eV": {"r²SCAN": 0.551, "PBEsol": 0.525, "RPBE": 0.492}, "of_which_the_corrections_eV": {"for_images": 0.002, "to_the_densest_mesh": -0.011}, "r²SCAN": {"their_sites'_distance_Å": 2.48, "shared_neighbours": 3, "change_in_relaxation_volume_Å³": -0.2, "host's_largest_move_Å": 0.3, "Ti": {"neighbours_Å": "4 Ni at 2.51, 1 Ni at 2.52, 1 Ni at 2.57, 1 Ni at 2.63, 2 Al at 2.80, 1 Al at 2.83", "off_its_site_Å": 0.11, "Bader_charge": 1.47}, "O": {"neighbours_Å": "1 Al at 1.95, 1 Ni at 1.95, 2 Al at 2.02", "off_its_site_Å": 1.21, "Bader_charge": -1.58}}}, {"distance_Å": 3.24, "binding_energy_eV": {"r²SCAN": -0.167, "PBEsol": -0.177, "RPBE": -0.157}, "of_which_the_corrections_eV": {"for_images": 0.001, "to_the_densest_mesh": -0.013}, "r²SCAN": {"their_sites'_distance_Å": 2.48, "shared_neighbours": 0, "change_in_relaxation_volume_Å³": -0.2, "host's_largest_move_Å": 0.28, "Ti": {"neighbours_Å": "1 Ni at 2.47, 1 Ni at 2.49, 2 Ni at 2.50, 3 Ni at 2.51", "off_its_site_Å": 0.06, "Bader_charge": 1.37}, "O": {"neighbours_Å": "2 Al at 1.97, 1 Al at 1.98, 1 Ni at 1.98, 1 Al at 2.00", "off_its_site_Å": 1.16, "Bader_charge": -1.71}}}, {"distance_Å": 4.5, "binding_energy_eV": {"r²SCAN": 0.058, "PBEsol": 0.057, "RPBE": 0.05}, "of_which_the_corrections_eV": {"for_images": 0.003, "to_the_densest_mesh": -0.011}, "r²SCAN": {"their_sites'_distance_Å": 4.75, "shared_neighbours": 0, "change_in_relaxation_volume_Å³": 0.1, "host's_largest_move_Å": 0.29, "Ti": {"neighbours_Å": "1 Ni at 2.45, 1 Ni at 2.47, 2 Ni at 2.48, 4 Ni at 2.49", "off_its_site_Å": 0.02, "Bader_charge": 1.38}, "O": {"neighbours_Å": "1 Al at 1.96, 1 Al at 1.97, 2 Al at 1.98, 1 Ni at 1.99", "off_its_site_Å": 1.17, "Bader_charge": -1.72}}}], "greatest_binding_energy_of_these_eV": {"r²SCAN": 0.551, "PBEsol": 0.525, "RPBE": 0.492}, "the_methods'_agreement": {"the_closest_form": "attracts in r²SCAN, PBEsol and RPBE", "each_method's_lowest_form": "attracts in r²SCAN, PBEsol and RPBE", "methods_that_prefer_another_form_than_r²SCAN's_by_over_0.02_eV": "none"}, "pairing_constant": {"about": "The number of pairs over the product of the lone guests' numbers, all three counted per host atom, in a dilute solution at equilibrium. It's summed over the listed forms that bind, each by its number of orientations, and has no vibrational or magnetic entropy, so it's good only to an order of magnitude at best. It's less sure where a lone guest rattles on its site, as F does in Cu, whose 24 orientations could as well count as one. The guests may not move fast enough to reach it.", "log10_at_100_°C": {"r²SCAN": 8.3, "PBEsol": 8.0, "RPBE": 7.5}, "log10_at_400_°C": {"r²SCAN": 5.0, "PBEsol": 4.8, "RPBE": 4.6}}, "atoms_near_r²SCAN's_lowest_pair_Å": "Ti 0.00 0.00 0.00; O -1.39 -1.39 -0.18; Al -2.76 -2.76 0.01; Ni -1.37 -1.37 1.78; Al 0.04 -2.80 0.01; Al -2.80 0.04 0.01; Ni 1.57 -1.37 -1.40; Ni -1.37 1.57 -1.40; Ni -1.38 1.50 1.46; Ni 1.50 -1.38 1.46; Ni 1.49 1.49 -1.39; Ni 1.49 1.49 1.46; Al 0.06 0.06 -2.83; Al 0.10 0.10 2.93; Al 2.94 0.07 0.05; Al 0.07 2.94 0.05; Ni -1.36 -4.30 -1.39; Ni -4.30 -1.36 -1.39; Al -2.77 -2.77 -2.80; Ni -4.23 -1.36 1.47; Ni -1.36 -4.23 1.47; Al 0.05 -2.76 -2.80; Al -2.76 0.05 -2.80", "doubts": ["Some of these results are doubtful; see the notes after them."], "notes_on_the_results": {"doubts": ["Alone, O is in effect an interstitial bound to a vacancy, so part of a binding may be to the vacancy."]}, "run_times": ["a reference's energy against its size, by r²SCAN in VASP, 3 runs (2 to 4 atoms): 86 to 297 s each on 32 vCPUs (AMD EPYC).", "a reference's energy against its size, by PBEsol in VASP (2 atoms): 44 s on 32 vCPUs (AMD EPYC).", "a reference's energy against its size, by RPBE in VASP (2 atoms): 51 s on 32 vCPUs (AMD EPYC).", "a relaxation by r²SCAN at the quick settings, in VASP, 14 runs (108 to 109 atoms): 941 to 7,756 s each on 32 vCPUs (AMD EPYC, Intel Xeon).", "the strained host, for its stiffness, by r²SCAN in VASP, 6 runs (2 atoms): 2,172 to 2,793 s each on 32 vCPUs (AMD EPYC, Intel Xeon).", "tests of the perfect cell for a distortion and a moment, by r²SCAN in VASP (108 atoms): 7,415 s on 32 vCPUs (AMD EPYC).", "a single point by r²SCAN at the final settings, and on a denser mesh with its density held, in VASP, 11 runs (108 to 109 atoms): 1,847 to 13,568 s each on 32 vCPUs (AMD EPYC, Intel Xeon).", "a search with the learned potential PET-MAD, 9 runs: 28 to 177 s each on 8 vCPUs (AMD EPYC, Intel Xeon).", "a single point by PBEsol at the final settings, in VASP, 6 runs (108 atoms): 435 to 4,337 s each on 32 vCPUs (AMD EPYC).", "a single point by RPBE at the final settings, in VASP, 6 runs (108 atoms): 656 to 3,702 s each on 32 vCPUs (AMD EPYC, Intel Xeon)."]}